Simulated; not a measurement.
{"formula": "MgPd3In2", "space_group": "P-3m1", "property": "orbital make-up of the electronic states", "method": {"name": "r²SCAN, with Löwdin's projections of the states", "program": "our DFT code", "known_error": "In our tests on 61 crystals, our DFT code and VASP agreed within 0.05 eV on a centre and 1 point on a share nine times in ten, but another choice of orbitals often changes a share by 10 to 60% of itself, and typically moves a centre by 0.1 eV, or by 0.3 for an early metal's d and 0.7 for a metal's p."}, "notes": ["Our DFT code projects the states on free atoms' orbitals, made orthogonal by Löwdin's method, and our own script averages over energy, so counts and shares are approximate.", "A shell's centre is the mean energy of the middle 80% of its filled states, over all its element's atoms, and its marks are the means around their 10% and 90% points. Its count includes its share of the bonds, so a formally empty shell has one too.", "Energies are from the Fermi level, and states are counted down to −12 eV, or −17 for In 5s and In 5p. A shell may have gaps between its marks, so its centre is a mean and needn't be a level. Weight in a distant band can pull a mark far out, and the centre too.", "Densities of states are of both spins, and are converged to about 5%, except beside narrow peaks and in dips. Those at the Fermi level are averaged over about 0.1 eV, so beside a steep edge they take in its tail.", "The rest of the states lies in shells that aren't named, such as most elements' outer s, or in no orbital, as between the atoms. Most metals' empty p shells aren't projected on, so their neighbours' counts and shares take in part of that weight.", "These states are calculated without spin–orbit coupling, which would split In 5p."], "caution": "The crystal's structure or ground state is in some doubt; see the notes after the results.", "structure": {"cell": {"a": 4.573, "c": 5.596}, "sites": [["Mg", "1a", 0, 0, 0], ["Pd", "1b", 0, 0, 0.5], ["Pd", "2d", "1/3", "2/3", 0.1709], ["In", "2d", "1/3", "2/3", 0.6762]], "relaxed_in": "r²SCAN", "starting_structure": "a guess, made by putting other elements into another crystal's structure, and relaxing or resizing it with learned potentials"}, "values": {"filled_shells": {"Pd 4d": {"electrons_per_atom": 9.5, "centre_eV": -3.25, "lower_mark_eV": -4.6, "upper_mark_eV": -2.0}, "In 5s": {"electrons_per_atom": 1.1, "centre_eV": -6.54, "lower_mark_eV": -8.6, "upper_mark_eV": -2.0}, "In 5p": {"electrons_per_atom": 2.3, "centre_eV": -3.5, "lower_mark_eV": -6.8, "upper_mark_eV": -0.5}}, "states_at_the_fermi_level_per_eV_per_atom": 0.33, "mean_states_per_eV_per_atom_in_ranges_from_the_fermi_level": {"−1.5 to 0 eV": 0.35, "−0.3 to 0 eV": 0.36, "0 to 0.3 eV": 0.33, "0 to 1.5 eV": 0.26}, "shares_at_the_fermi_level_percent": {"In 5p": 42, "Pd 4d": 33, "In 5s": 8, "the rest": 17}, "states_at_the_fermi_level_per_eV_per_atom_of_its_element": {"Pd 4d": 0.22, "In 5s": 0.082, "In 5p": 0.42}}, "ground_state": {"method": "r²SCAN", "program": "our DFT code", "energy_above_hull_meV_per_atom": 0, "magnetic_order": "none"}, "notes_on_the_results": {"notes": ["Within 1.5 eV of the Fermi level the density of states, per eV and atom and averaged over about 0.1 eV, is highest (0.61) at −0.85 eV. It stays above half of that from −1.03 to +0.47 eV. Within 1.5 eV of the Fermi level it is lowest (0.15) at −1.30 eV.", "The remaining notes are on the crystal's structure and ground state.", "Learned potentials relaxed some other structures of this formula and put them higher, and DFT didn't calculate them, so one may still be lower."]}, "run_times": {"this_property": ["Our DFT code, r²SCAN single point with density of states (6 atoms, 567 k-points, 3,468-point k-mesh for the density of states): 13 s on 16 vCPUs (AMD EPYC)."]}}